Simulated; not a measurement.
{"formula": "BaLa2Ge2S8", "space_group": "Cc", "property": "Bader charges", "method": {"name": "r²SCAN+rVV10, with Bader's analysis of the density", "program": "our DFT code", "known_error": "In our tests on over 100 crystals, our DFT code's and VASP's mean charges of an element differed by 0.01 e in the median, and by about 0.3 e at most, in perchlorates, where our DFT code's match a calculation with all the electrons."}, "notes": ["Sites are numbered by element in the order of the structure's list, and are given only where an element's atoms differ by 0.05 e or more.", "A Bader charge is not an oxidation state: in a salt it's usually smaller, and in an alloy it also counts how the atoms share the space.", "Our own script averages the atoms' charges, and gives any maximum of the density on a bond between two like atoms of a non-metal or metalloid to those atoms.", "The remaining notes are on the crystal's structure and ground state.", "The gap in r²SCAN+rVV10 is typically 20 to 30% too narrow, by our tests."], "structure": {"cell": {"a": 15.631, "b": 9.332, "c": 10.44, "beta": 118.52}, "sites": [["Ba", "4a", 0, 0.0735, 0], ["La", "4a", 0.1746, 0.4432, 0.4849], ["La", "4a", 0.3308, 0.0963, 0.9884], ["Ge", "4a", 0.0888, 0.2669, 0.7224], ["Ge", "4a", 0.2599, 0.2366, 0.2578], ["S", "4a", 0.0034, 0.4057, 0.7897], ["S", "4a", 0.0091, 0.2712, 0.4793], ["S", "4a", 0.1091, 0.0548, 0.8222], ["S", "4a", 0.1165, 0.3358, 0.1798], ["S", "4a", 0.2393, 0.3506, 0.796], ["S", "4a", 0.2626, 0.0134, 0.19], ["S", "4a", 0.33, 0.2366, 0.5006], ["S", "4a", 0.3367, 0.3661, 0.1636]], "relaxed_in": "r²SCAN+rVV10", "starting_structure": "a guess, made by putting other elements into another crystal's structure, and relaxing or resizing it with learned potentials"}, "values": {"mean_charges_e": {"Ba": 1.54, "La": 1.98, "Ge": 1.4, "S": -1.04}, "charges_of_unlike_sites_e": {"S1": -1.0, "S2": -1.06, "S3": -1.04, "S4": -1.03, "S5": -1.05, "S6": -1.0, "S7": -1.06, "S8": -1.07}, "mean_basin_volumes_Å3": {"Ba": 27.2, "La": 21.3, "Ge": 12.2, "S": 30.0}}, "ground_state": {"method": "r²SCAN+rVV10", "program": "our DFT code", "energy_above_hull_meV_per_atom": 0, "magnetic_order": "none"}, "run_times": {"this_property": ["Our DFT code, r²SCAN+rVV10 single point with Bader charges (26 atoms, 60 k-points): 36 s on 16 vCPUs (AMD EPYC)."]}}